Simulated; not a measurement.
{"formula": "BaGa2Cl8", "space_group": "P2/c", "property": "effective masses", "method": {"name": "r²SCAN+rVV10 without spin–orbit coupling or phonons, as the bare bands' conductivity masses, averaged over each edge's carriers at 300 K", "program": "The DFT code and BoltzTraP2 26.3.1", "known_error": "We have no test on bands as narrow as its holes', whose masses depend strongly on the functional, and whose real carriers often hop as small polarons, while in our tests the electrons' masses of 12 semiconductors were 8% off HSE06's."}, "notes": ["The layers lie in the bc plane.", "A carrier's mass is the harmonic mean over directions.", "The distance to the next band is the least at one k-point, among the states within 0.1 eV of the edge.", "Coordinates of k are in the reciprocal axes of the conventional cell.", "The remaining notes are on the crystal's structure and ground state.", "The gap of a halide in r²SCAN+rVV10 is typically 25 to 35% too narrow, by our tests."], "values": {"electron_mass_mₑ": 0.66, "electron_masses_by_direction_mₑ": {"at 2° from c": 0.46, "along b": 0.65, "at 2° from the normal to the bc plane": 1.2}, "electron_mass_within_layers_mₑ": 0.54, "electron_density_of_states_mass_mₑ": 0.68, "effective_density_of_conduction_states_at_300_K_per_cm3": 1.4e+19, "conduction_bottom_at": "Γ", "distance_to_the_next_conduction_band_eV": 0.37, "hole_mass_mₑ": 6.6, "hole_masses_by_direction_mₑ": {"along b": 4.2, "at 7° from the normal to the ab plane": 6.0, "at 7° from a": 20}, "hole_mass_within_layers_mₑ": 5.1, "hole_density_of_states_mass_mₑ": 6.5, "effective_density_of_valence_states_at_300_K_per_cm3": 4.2e+20, "valence_top_at": "zone-boundary point k = (0.5, 0, 0)", "distance_to_the_next_valence_band_eV": 0.0}, "structure": {"cell": {"a": 7.636, "b": 7.045, "c": 12.456, "beta": 103.67}, "sites": [["Ba", "2e", 0, 0.1388, 0.25], ["Ga", "4g", 0.2163, 0.2843, 0.9497], ["Cl", "4g", 0.0714, 0.213, 0.6043], ["Cl", "4g", 0.2692, 0.4309, 0.3966], ["Cl", "4g", 0.2956, 0.277, 0.1298], ["Cl", "4g", 0.3588, 0.076, 0.8726]], "relaxed_in": "r²SCAN+rVV10", "starting_structure": "a guess, made by putting other elements into another crystal's structure, and relaxing or resizing it with learned potentials"}, "ground_state": {"method": "r²SCAN+rVV10", "program": "dft", "energy_above_hull_meV_per_atom": 0, "magnetic_order": "none"}, "run_times": {"this_property": ["r²SCAN+rVV10 single point with band energies, 5 runs (22 atoms, 18 k-points): from 8 s (bands at 32 k-points) to 50 s (bands at 320 k-points) on 16 vCPUs, summing to 2.7 min.", "BoltzTraP2, band interpolation and Boltzmann transport (22 atoms, 16 bands, 471 irreducible k-points): 5 s on 4 vCPUs (Intel Xeon).", "Together these used 43 vCPU-minutes."]}}